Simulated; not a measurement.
{"subject": "a clean grain boundary", "material": "NiAl (CsCl type)", "boundary": "Σ31 (7-32)[11-2] symmetric tilt boundary", "method": "Plane-wave PAW DFT in our DFT code, at 0 K, without vibrations or spin–orbit coupling. The cell is a periodic bicrystal of 136 atoms, with two equivalent boundaries about 13 Å apart. r²SCAN relaxed its atoms (to 0.01 eV/Å, from a shaken start in place of the program's test for saddles) and its third vector, with the other two held at r²SCAN's bulk lattice. The boundary's energy is the bicrystal's excess over the perfect crystal, on the same k-points in the plane. The work of separation is the energy to part one boundary into two faces in the same repeat, so it has no plastic work and no larger reconstruction. The faces are as the cut leaves them, and may keep part of the boundary. They may also be rough, or rebuild within that repeat as they relax. r²SCAN relaxed the faces on a coarser mesh, and their energy is on the bicrystal's. The values in PBEsol and RPBE are single points on r²SCAN's structures, scaled evenly to each method's own bulk volume. The bicrystal's mesh has 54 k-points, a Gaussian smearing of 0.15 eV is extrapolated to none, and the smooth cutoff's middle is 480 eV in r²SCAN, 450 eV in PBEsol and 450 eV in RPBE. The search for lower electronic states was on for these energies.", "search": "Potentials only proposed the structures. 5,394 trials, many with annealing, varied the grains' slide and the boundary's number of atoms, in one coincidence cell alone, at the crystal's own composition. Most ran on the learned potential NEP89, and the learned potential PET-MAD ranked the best. The first two searches, which were independent, did not end on the same energy. r²SCAN relaxed 3 candidates, and this is the lowest that ended soundly, or the simplest within 0.003 J/m² plus 0.7% of it. The cut is the weakest that the potential found in 369 trials. It tried flat and wavy cuts, and others from annealing which side each atom goes to, on a fitted count of broken bonds.", "lab_check": "Our energies of conducting compounds' boundaries have no lab check, as we found no usable measurement.", "our_tests": "These are of samples from all our crystals. Of 62 boundaries searched again, about three times as long and from other seeds, 4 fell by 3 to 5% in energy and no other by over 1%. In 30, grains 1.7 times as thick changed the energy by 1.3% on average (at most 6.5%), and the excess volume by 0.03 Å (10% of its mean). Relaxing 13 again, with no symmetry and the program's own tolerances and test for saddles, left 12 within 0.5%, while one grain of the other transformed. On six, VASP's r²SCAN was within 3% of our DFT code's in the work of separation, and in the energy within 4%, or 0.003 J/m² for a twin of 0.02.", "doubts": ["Its work of separation is an upper bound, as a larger repeat or a further search may find a weaker cut.", "Some of these results are doubtful; see the notes after them."], "geometry": {"relation": "The upper grain is the lower one turned by 180° about the boundary's normal.", "disorientation_deg": 52.2, "lower_grain's_directions": {"x": "[11-2]", "y": "[285]"}, "r²SCAN_lattice_constants_A": [2.864, 2.864, 2.864], "in_series": ["symmetric tilt about [11-2], at 52.2° (the tilt angle, which is 0° on (1-10))"]}, "boundary_energy_J_m2": {"r²SCAN": 1.281, "PBEsol": 1.167, "RPBE": 1.055}, "work_of_separation_J_m2": {"r²SCAN": 3.48, "PBEsol": 3.66, "RPBE": 2.81}, "agreement": "The methods agree on the sign of the boundary's energy, and span 18% of r²SCAN's value. The methods agree on the sign of the work of separation, and span 24% of r²SCAN's value.", "r²SCAN_plain_faces": {"about": "r²SCAN relaxed the perfect crystal's slab, 14 Å thick or more and in its smallest repeat, at the flat cut on this plane that the potential found weakest. Where the grains' planes differ, it's the mean of their two slabs. The work to those faces is the work of that cleaving less the boundary's energy.", "work_of_cleaving_the_perfect_crystal_J_m2": 4.57, "work_of_separation_to_those_faces_J_m2": 3.29}, "r²SCAN_form": {"about": "A bond joins unlike atoms within 3.1 Å, so any between like atoms go uncounted. An atom is disturbed if its nearest shells, of twelve or more atoms, lie, as a root mean square, over a tenth of the shortest bond from their places in either grain. A hole's radius is the distance from its middle to the nearest nucleus. Counts are for one boundary.", "excess_volume_A3_per_A2": 0.34, "repeat_in_coincidence_cells": 1, "repeat's_area_A2": 64.6, "the_boundary's_plane_is": "a glide plane", "disturbed_atoms_per_nm2": 49.6, "net_bonds_missing_per_nm2": 18.6, "bonds_cut_in_separation_per_nm2": 34.1, "shortest_distances_A": {"bicrystal": {"Al–Al": 2.73, "Al–Ni": 2.27, "Ni–Ni": 2.37}, "bulk": {"Al–Al": 2.86, "Al–Ni": 2.48, "Ni–Ni": 2.86}}, "roomiest_hole's_radius_A": {"bicrystal": 2.05, "bulk": 1.6}}, "r²SCAN_sites": {"about": "The 12 most disturbed of the boundary's unlike sites, and then the bulk's.", "columns": ["element", "height_over_the_boundary_A", "in_each_repeat", "bonds", "shortest_bond_A", "mean_bond_A", "voronoi_volume_A3", "bader_charge_e"], "rows": [["Ni", 0.03, 2, 6, 2.27, 2.44, 11.2, -2.06], ["Al", 0.54, 2, 8, 2.37, 2.63, 14.3, 1.74], ["Ni", 1.2, 2, 9, 2.4, 2.62, 13.0, -1.89], ["Al", 0.27, 2, 6, 2.46, 2.56, 13.9, 1.65], ["Ni", 0.02, 2, 7, 2.46, 2.61, 12.0, -1.32], ["Ni", 1.28, 2, 6, 2.38, 2.4, 11.4, -1.91], ["Al", 1.09, 2, 8, 2.38, 2.52, 12.7, 1.85], ["Al", 1.91, 2, 6, 2.27, 2.4, 12.5, 1.82], ["Ni", 2.04, 2, 7, 2.31, 2.45, 11.2, -2.14], ["Al", 2.39, 2, 8, 2.39, 2.53, 12.5, 1.79], ["Al", 1.36, 2, 7, 2.43, 2.5, 12.7, 1.75], ["Al", 2.17, 2, 8, 2.41, 2.49, 12.5, 1.91], ["Ni", "bulk", null, 8, 2.48, 2.48, 11.7, -1.94], ["Al", "bulk", null, 8, 2.48, 2.48, 11.7, 1.94]]}, "r²SCAN_other_forms": [{"repeat_in_coincidence_cells": 1, "boundary_energy_J_m2": 1.287, "excess_volume_A3_per_A2": 0.34}, {"repeat_in_coincidence_cells": 1, "boundary_energy_J_m2": 1.293, "excess_volume_A3_per_A2": 0.38}], "r²SCAN_structure": {"about": "The relaxed bicrystal, in Cartesian Å. One boundary lies at z = 12.71, and the other at about 0.", "cell": [[7.015, 0.0, 0.0], [2.338, 9.206, 0.0], [0.0, 0.0, 25.412]], "atoms": ["Ni 1.16 0.85 0.02", "Ni 5.80 0.26 0.03", "Al 3.56 1.32 0.27", "Al 7.08 7.16 0.54", "Al 1.29 3.13 1.09", "Ni 3.72 3.70 1.20", "Ni 2.32 7.69 1.28", "Al 4.65 8.35 1.36", "Al 5.87 4.47 1.91", "Ni 6.95 9.07 2.04", "Al 6.99 0.73 2.17", "Ni 8.13 5.35 2.18", "Al 3.50 5.94 2.39", "Ni 2.36 1.40 2.47", "Al 4.70 2.16 2.84", "Ni 5.84 6.77 2.87", "Ni 7.09 2.90 3.34", "Al 8.17 7.50 3.36", "Al 2.38 3.65 3.56", "Ni 3.51 8.20 3.59", "Ni 4.68 4.40 3.97", "Al 5.80 8.98 4.05", "Al 7.03 5.14 4.37", "Ni 5.84 0.56 4.38", "Ni 2.36 5.84 4.67", "Al 1.18 1.24 4.71", "Ni 3.50 2.03 5.05", "Al 4.68 6.60 5.05", "Al 5.84 2.77 5.46", "Ni 7.00 7.35 5.50", "Ni 1.19 3.48 5.81", "Al 2.33 8.09 5.81", "Al 3.52 4.22 6.15", "Ni 4.66 8.80 6.18", "Ni 5.86 5.01 6.53", "Al 4.66 0.38 6.55", "Al 8.20 5.72 6.90", "Ni 7.00 1.12 6.90", "Ni 3.52 6.46 7.20", "Al 2.34 1.83 7.25", "Al 5.84 7.21 7.66", "Ni 4.68 2.58 7.66", "Al 7.00 3.37 7.99", "Ni 8.17 7.96 8.03", "Ni 2.35 4.05 8.32", "Al 3.49 8.67 8.34", "Al 4.72 4.82 8.65", "Ni 3.50 0.20 8.74", "Ni 7.01 5.61 9.12", "Al 5.80 0.95 9.15", "Al 2.36 6.31 9.35", "Ni 1.09 1.71 9.37", "Ni 4.68 7.04 9.83", "Al 3.48 2.45 9.86", "Ni 5.83 3.20 10.23", "Al 7.03 7.87 10.32", "Ni 2.40 8.45 10.53", "Al 1.19 3.87 10.54", "Ni 3.58 4.73 10.66", "Al 2.31 0.13 10.79", "Al 5.87 5.46 11.35", "Ni 8.21 6.12 11.42", "Ni 4.46 0.90 11.51", "Al 6.90 1.48 11.62", "Al 3.44 6.65 12.17", "Al 4.63 3.28 12.43", "Ni 2.38 4.34 12.67", "Ni 7.03 3.75 12.69", "Ni 8.20 8.36 12.72", "Ni 3.55 8.94 12.74", "Al 5.80 7.89 12.98", "Al 2.27 2.04 13.24", "Al 8.07 6.08 13.79", "Ni 5.63 5.51 13.90", "Ni 7.04 1.51 13.99", "Al 4.70 0.85 14.07", "Al 3.48 4.73 14.62", "Ni 2.41 0.13 14.75", "Al 2.36 8.48 14.87", "Ni 1.23 3.85 14.89", "Al 5.86 3.27 15.10", "Ni 7.00 7.80 15.18", "Al 4.65 7.05 15.55", "Ni 3.52 2.43 15.58", "Ni 2.26 6.31 16.04", "Al 1.19 1.71 16.06", "Al 6.97 5.55 16.26", "Ni 5.84 1.01 16.29", "Ni 4.67 4.80 16.67", "Al 3.55 0.22 16.76", "Al 2.32 4.07 17.07", "Ni 3.52 8.65 17.09", "Ni 7.00 3.36 17.38", "Al 8.17 7.97 17.42", "Ni 5.85 7.18 17.75", "Al 4.67 2.60 17.75", "Al 3.51 6.44 18.16", "Ni 2.35 1.85 18.21", "Ni 8.16 5.72 18.51", "Al 7.03 1.11 18.52", "Al 5.83 4.99 18.86", "Ni 4.70 0.40 18.88", "Ni 3.49 4.20 19.23", "Al 4.69 8.82 19.26", "Al 1.16 3.49 19.60", "Ni 2.36 8.09 19.60", "Ni 5.83 2.75 19.91", "Al 7.01 7.37 19.95", "Al 3.51 2.00 20.37", "Ni 4.67 6.63 20.37", "Al 2.35 5.84 20.70", "Ni 1.19 1.24 20.74", "Ni 7.01 5.16 21.03", "Al 5.86 0.54 21.05", "Al 4.63 4.38 21.36", "Ni 5.85 9.01 21.45", "Ni 2.34 3.60 21.82", "Al 3.55 8.25 21.85", "Al 7.00 2.90 22.06", "Ni 8.26 7.50 22.08", "Ni 4.67 2.17 22.54", "Al 5.87 6.76 22.57", "Ni 3.52 6.01 22.94", "Al 2.33 1.33 23.02", "Ni 6.96 0.75 23.23", "Al 8.16 5.33 23.24", "Ni 5.78 4.47 23.37", "Al 7.04 9.08 23.50", "Al 3.48 3.75 24.05", "Ni 1.15 3.09 24.13", "Ni 4.89 8.30 24.22", "Al 2.46 7.73 24.32", "Al 5.91 2.56 24.87", "Al 4.73 5.92 25.14", "Ni 6.97 4.87 25.38", "Ni 2.33 5.45 25.39"]}, "notes_on_the_results": {"doubts": ["Few or none of the search's random starts led straight to this form, so a lower one may well exist."]}, "run_times": ["search for the boundary's low forms, on the learned potential NEP89 (in LAMMPS) and the learned potential PET-MAD, 4 runs: 1,363 to 1,946 s each on 16 vCPUs (AMD EPYC, Intel Xeon).", "r²SCAN relaxation of the bulk, in our DFT code (2 atoms): 13 s on 16 vCPUs (AMD EPYC).", "r²SCAN relaxation of one form of the boundary, with single points of it and of the perfect crystal, in our DFT code, 3 runs (132 to 136 atoms): 141 to 294 s each on 32 vCPUs (AMD EPYC).", "r²SCAN single points of the bicrystal and the perfect crystal, in our DFT code, 3 runs (132 to 136 atoms): 881 to 1,138 s each on 32 vCPUs (AMD EPYC, Intel Xeon).", "search for the weakest cut, on the learned potential PET-MAD (136 atoms): 159 s on 16 vCPUs (AMD EPYC).", "r²SCAN relaxation and single point of the cleaved cell, in our DFT code, 2 runs (136 atoms): 721 to 904 s each on 32 vCPUs (Intel Xeon).", "search for the weakest cut, by annealing on broken bonds and then on the learned potential PET-MAD (136 atoms): 287 s on 16 vCPUs (AMD EPYC).", "r²SCAN relaxation and single point of the cleaved cell, in our DFT code, 2 runs (78 to 136 atoms): 36 to 71 s each on one H100.", "PBEsol relaxation of the bulk, in our DFT code (2 atoms): 12 s on 16 vCPUs (AMD EPYC).", "PBEsol single points of the bicrystal and the perfect crystal, in our DFT code (136 atoms): 222 s on 32 vCPUs (AMD EPYC).", "PBEsol single point of the cleaved cell, in our DFT code (136 atoms): 36 s on one H100.", "RPBE relaxation of the bulk, in our DFT code (2 atoms): 17 s on 16 vCPUs (AMD EPYC).", "RPBE single points of the bicrystal and the perfect crystal, in our DFT code (136 atoms): 488 s on 32 vCPUs (Intel Xeon).", "RPBE single point of the cleaved cell, in our DFT code (136 atoms): 26 s on one H100.", "search for the perfect crystal's weakest flat cut, on the learned potential PET-MAD (78 atoms): 45 s on 8 vCPUs (AMD EPYC)."]}